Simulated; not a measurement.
{"material": "I4/mmm Pt₂Si(112) on F-43m BAs(110)", "family": "metals on semiconductors and insulators", "design": {"substrate": "BAs", "film": "Pt2Si", "fit": 1}, "method": "One abrupt interface between two stoichiometric slabs in vacuum, at 0 K, with the film strained to the substrate. Indices are on the axes of each space group's standard setting. Each crystal was relaxed beforehand in r²SCAN+rVV10 in VASP. The learned potential PET-MAD ranked its faces and endings, and with D3 chose the arrangement, and but for magnetic metals and some other magnets set the film's thinning and inner displacements and each slab's far face, which DFT holds as they are. r²SCAN+rVV10 in our DFT code (PAW, 480 eV, dipole correction) relaxed up to 6 Å on each side of the interface, and the same atoms of each slab alone, for up to three pairs of endings. The values are those of the pair with the highest work of separation less the cost of its two cuts, which is the potential's less what the bare slabs gain in DFT. Band edges are those of the unstrained bulk crystals in HSE06, plus any spin–orbit shift from r²SCAN in VASP, lined up by the atoms' potentials in each slab's middle, and followed to the interface along any field there.", "check_against_measurements": {"summary": "The barriers were compared with published measurements on 249 pairs, whatever face was measured and with a pair's two barriers related by its measured gap, and were 0.45 eV off for electrons and 0.53 for holes (root mean square), with the largest misses on wide gaps. Their differences between two substrates under one metal beat predicting none, though for electrons only narrowly without the gaps of over 5 eV, but those between two metals on one substrate didn't: they were 0.44 eV off against 0.38, though 70% of those measured at 0.2 eV or more had the right sign. The works were compared with those of 62 pairs, mostly from liquid drops on ceramics or glass and then raised by 28% (the median by which the solid metals' calculated surface energies exceed their liquids' measured surface tensions), and were 0.76 J/m² too high on average, most of all on nitrides, SiC and diamond, and their differences were worse than predicting none (1.04 against 0.54 J/m²). The dipole is unchecked. Where two metals' barriers were calculated to differ by 0.65 eV or more, the measured difference was typically a third of that, so a ranking of metals is the calculation's, and may not hold in real contacts. The 25 electron barriers that were calculated at 0.6 eV or less, with 1.5 eV or more for holes, were 0.5 eV too low on average. About a fifth of the library was added after this comparison: most of its magnets, ordered alloys and semimetals, every crystal of over 24 atoms, and those with Pr, Nd or a noble gas. Eleven electron barriers with those metals, seven of them Cr's, were then 0.77 eV off, or 0.43 without Cr on BN, which was 2.2 eV too low. Three more were stopped unfinished.", "properties": {"electron barrier": {"bar": "missed, with an error in a change of substrate of 0.63 eV, against a bar of 0.40 and 1.31 for predicting no change", "least_change_taken_as_resolved": "0.65 eV"}, "hole barrier": {"bar": "missed, with an error in a change of substrate of 0.80 eV, against a bar of 0.40 and 1.71 for predicting no change", "least_change_taken_as_resolved": "0.8 eV"}}, "failed": {"a barrier's change between two metals on one substrate": "an error of 0.44 eV, against a bar of 0.40 and 0.38 for predicting no change", "work of separation": "an error in a change of 1.04 J/m², against a bar of 0.45 and 0.54 for predicting no change"}}, "known_limit": "Against measurements of liquid metals on crystals with a gap, this method's works of separation did worse than predicting no change. They are those of ideal, clean faces, and can be many times the measured ones, above all on diamond, SiC and nitrides. Our DFT code often warns that a k-mesh, which is shifted off Γ, lacks the crystal's symmetry. For 107 bulk crystals with that warning, the HSE06 gaps were within 0.1 eV of VASP's. Its effect on the slabs is untested.", "warnings": ["Nothing tests how far the two crystals would react in time, or whether this interface could be grown. Other faces, endings or oxygen contents can give very different values."], "caution": "Some of these results are doubtful; see the notes after them.", "substrate": {"formula": "BAs", "space_group": "F-43m", "lattice_lengths_A": [4.78, 4.78, 4.78], "face": "(110)", "cells_in_the_ending": 1, "outer_planes_before_relaxing": "BAs, BAs at 1.7 Å", "on_the_relaxed_bare_face": "each element's outermost atom lies at a depth of 0.0 Å for As and 0.5 Å for B", "hse06_gap_eV": 1.75, "r2scan_rvv10_gap_without_spin_orbit_coupling_eV": 1.34, "spin_orbit_coupling_included": true, "bare_ionisation_energy_eV": 5.45, "bare_electron_affinity_eV": 3.69}, "film": {"formula": "Pt2Si", "space_group": "I4/mmm", "lattice_lengths_A": [3.938, 3.938, 5.954], "face": "(112)", "cells_in_the_ending": 1, "outer_planes_before_relaxing": "Pt₂Si, Pt₂Si at 2.0 Å", "on_the_relaxed_bare_face": "each element's outermost atom lies at a depth of 0.0 Å for Si and 0.1 Å for Pt", "note": "The lattice lengths are the unstrained crystal's, and the bare levels the strained film's.", "bare_work_function_eV": 5.4}, "fit": "3 cells of Pt₂Si(112) on 4 of BAs(110), with [1-31] along [1-10], in 64.6 Å² and 166 atoms; the film is strained by −0.9% and −4.2% in the plane and +2.9% along its normal", "values": {"electron_barrier_eV": 1.38, "hole_barrier_eV": 0.37, "work_of_separation_J_per_m2": 1.92, "shortest_distance_across_A": 2.11, "interface_dipole_eV": 0.33}, "standard_errors": {}, "definitions": {"electron_barrier_eV": "The substrate's conduction edge less the Fermi level.", "hole_barrier_eV": "The Fermi level less the substrate's valence edge.", "work_of_separation_J_per_m2": "The energy to part the interface into two relaxed slabs, with the film still strained.", "shortest_distance_across_A": "The shortest distance between an atom of the substrate and one of the film.", "interface_dipole_eV": "How far joining raises the film's levels against the substrate's, from where a common vacuum level puts them."}, "search": ["the learned potential PET-MAD, with D3's dispersion, relaxed 32 placings, and has a work of separation of 2.13 J/m² for this one", "BAs ends, before relaxing and in one cell of its face, in BAs, BAs at 1.7 Å", "Pt₂Si ends, before relaxing and in one cell of its face, in Pt₂Si, Pt₂Si at 2.0 Å"], "other_endings": [], "bonding": "shortest distance across 2.11 Å (Pt–B, the film's atom first); contacts within 1.17 times their covalent radii and 0.7 Å of both atoms' shortest: Pt–B 6.2 per nm² at 2.11–2.21 Å, Pt–As 6.2 per nm² at 2.44–2.83 Å, Si–As 1.5 per nm² at 2.54 Å", "structure": {"cell_A": [[6.761, 0.0, 0.0], [0.0, 9.561, 0.0], [0.0, 0.0, 48.0]], "symbols": "B As B As B As B As B As B As B As B As B As B As B As B As B As B As B As B As B As B As B As B As B As B As B As B As B As B As B As B As B As B As B As B As B As B As B As B As B As B As B As B As B As B As B As B As B As B As B As B As B As B As B As B As B As B As B As B As Pt Pt Si Pt Pt Si Pt Pt Si Pt Pt Si Pt Pt Si Pt Pt Si Pt Pt Si Pt Pt Si Pt Pt Si Pt Pt Si Pt Pt Si Pt Pt Si Pt Pt Si Pt Pt Si Pt Pt Si Pt Pt Si Pt Pt Si Pt Pt Si", "substrate_atoms": 112, "positions_from_the_learned_potential_A": [[1.69, 2.12, 7.2], [6.76, 1.12, 6.68], [6.76, 4.78, 8.5], [1.69, 3.61, 8.52], [1.69, 2.38, 10.22], [0.0, 1.19, 10.2], [0.0, 0.0, 11.9], [1.69, 3.59, 11.9], [1.69, 2.39, 13.59], [0.0, 1.2, 13.59], [0.0, 0.0, 15.28], [1.69, 3.59, 15.28], [1.69, 2.39, 16.97], [0.0, 1.2, 16.97], [0.0, 4.78, 18.66], [1.69, 3.59, 18.66], [1.69, 2.39, 20.35], [0.0, 1.2, 20.35], [0.0, 0.0, 22.04], [1.69, 3.59, 22.04], [1.69, 2.39, 23.73], [0.0, 1.2, 23.73], [6.75, 9.56, 25.42], [1.69, 3.6, 25.4], [1.69, 2.34, 27.03], [6.76, 1.22, 27.12], [0.07, 9.48, 28.67], [1.72, 3.53, 28.74], [1.69, 6.9, 7.2], [6.76, 5.9, 6.68], [6.76, 9.56, 8.5], [1.69, 8.39, 8.52], [1.69, 7.16, 10.22], [0.0, 5.97, 10.2], [0.0, 4.78, 11.9], [1.69, 8.37, 11.9], [1.69, 7.17, 13.59], [0.0, 5.98, 13.59], [0.0, 4.78, 15.28], [1.69, 8.37, 15.28], [1.69, 7.17, 16.97], [0.0, 5.98, 16.97], [0.0, 9.56, 18.66], [1.69, 8.37, 18.66], [1.69, 7.17, 20.35], [0.0, 5.98, 20.35], [0.0, 4.78, 22.04], [1.69, 8.37, 22.04], [1.69, 7.17, 23.73], [0.0, 5.98, 23.73], [6.76, 4.79, 25.41], [1.69, 8.37, 25.41], [1.7, 7.11, 27.05], [6.75, 5.99, 27.11], [0.01, 4.67, 28.63], [1.8, 8.38, 28.66], [5.07, 2.12, 7.2], [3.38, 1.12, 6.68], [3.38, 4.78, 8.5], [5.07, 3.61, 8.52], [5.07, 2.38, 10.22], [3.38, 1.19, 10.2], [3.38, 0.0, 11.9], [5.07, 3.59, 11.9], [5.07, 2.39, 13.59], [3.38, 1.2, 13.59], [3.38, 0.0, 15.28], [5.07, 3.59, 15.28], [5.07, 2.39, 16.97], [3.38, 1.2, 16.97], [3.38, 4.78, 18.66], [5.07, 3.59, 18.66], [5.07, 2.39, 20.35], [3.38, 1.2, 20.35], [3.38, 0.0, 22.04], [5.07, 3.59, 22.04], [5.07, 2.39, 23.73], [3.38, 1.2, 23.73], [3.38, 9.55, 25.4], [5.08, 3.59, 25.39], [5.05, 2.37, 27.04], [3.39, 1.21, 27.07], [3.42, 0.1, 28.78], [5.03, 3.6, 28.68], [5.07, 6.9, 7.2], [3.38, 5.9, 6.68], [3.38, 9.56, 8.5], [5.07, 8.39, 8.52], [5.07, 7.16, 10.22], [3.38, 5.97, 10.2], [3.38, 4.78, 11.9], [5.07, 8.37, 11.9], [5.07, 7.17, 13.59], [3.38, 5.98, 13.59], [3.38, 4.78, 15.28], [5.07, 8.37, 15.28], [5.07, 7.17, 16.97], [3.38, 5.98, 16.97], [3.38, 9.56, 18.66], [5.07, 8.37, 18.66], [5.07, 7.17, 20.35], [3.38, 5.98, 20.35], [3.38, 4.78, 22.04], [5.07, 8.37, 22.04], [5.07, 7.17, 23.73], [3.38, 5.98, 23.73], [3.39, 4.77, 25.41], [5.07, 8.36, 25.41], [5.05, 7.15, 27.09], [3.38, 5.96, 27.1], [3.34, 4.81, 28.82], [5.11, 8.43, 28.7], [4.3, 8.99, 41.24], [6.54, 1.02, 41.25], [6.55, 8.19, 41.32], [0.89, 9.0, 39.18], [5.41, 7.42, 39.18], [3.15, 8.21, 39.28], [4.24, 9.02, 37.14], [6.52, 1.07, 37.13], [6.51, 8.24, 37.15], [0.83, 9.07, 35.05], [5.38, 7.46, 35.11], [3.1, 8.26, 35.09], [4.23, 9.08, 33.12], [6.47, 1.16, 32.97], [6.48, 8.32, 32.96], [0.68, 9.23, 30.81], [5.33, 7.49, 30.93], [3.11, 8.42, 31.09], [6.55, 5.81, 41.24], [2.04, 7.4, 41.25], [2.04, 5.01, 41.32], [3.14, 5.81, 39.18], [0.91, 4.23, 39.18], [5.4, 5.02, 39.28], [6.5, 5.83, 37.14], [2.02, 7.45, 37.13], [2.0, 5.05, 37.15], [3.08, 5.88, 35.07], [0.88, 4.29, 35.04], [5.37, 5.06, 35.1], [6.43, 5.92, 33.06], [1.97, 7.52, 32.97], [1.99, 5.13, 32.84], [2.93, 6.03, 30.61], [0.59, 4.67, 30.76], [5.06, 5.15, 31.16], [2.05, 2.62, 41.24], [4.29, 4.21, 41.25], [4.29, 1.82, 41.32], [5.39, 2.62, 39.18], [3.16, 1.04, 39.18], [0.9, 1.84, 39.28], [1.99, 2.65, 37.14], [4.27, 4.26, 37.13], [4.26, 1.86, 37.15], [5.37, 2.64, 35.1], [3.11, 1.12, 35.08], [0.87, 1.9, 35.02], [1.93, 2.73, 32.89], [4.19, 4.26, 33.14], [4.17, 1.88, 32.93], [5.34, 2.72, 30.93], [3.07, 1.16, 30.69], [0.86, 2.11, 30.84]], "relaxed_positions_A": [[1.69, 2.12, 7.2], [6.76, 1.12, 6.68], [6.76, 4.78, 8.5], [1.69, 3.61, 8.52], [1.69, 2.38, 10.22], [0.0, 1.19, 10.2], [0.0, 0.0, 11.9], [1.69, 3.59, 11.9], [1.69, 2.39, 13.59], [0.0, 1.2, 13.59], [0.0, 0.0, 15.28], [1.69, 3.59, 15.28], [1.69, 2.39, 16.97], [0.0, 1.2, 16.97], [0.0, 4.78, 18.66], [1.69, 3.59, 18.66], [1.69, 2.39, 20.35], [0.0, 1.2, 20.35], [0.0, 0.0, 22.04], [1.69, 3.59, 22.04], [1.69, 2.39, 23.73], [0.0, 1.2, 23.73], [6.75, 9.56, 25.43], [1.7, 3.59, 25.4], [1.71, 2.36, 27.05], [6.8, 1.2, 27.15], [0.13, 9.45, 28.76], [1.65, 3.52, 28.74], [1.69, 6.9, 7.2], [6.76, 5.9, 6.68], [6.76, 9.56, 8.5], [1.69, 8.39, 8.52], [1.69, 7.16, 10.22], [0.0, 5.97, 10.2], [0.0, 4.78, 11.9], [1.69, 8.37, 11.9], [1.69, 7.17, 13.59], [0.0, 5.98, 13.59], [0.0, 4.78, 15.28], [1.69, 8.37, 15.28], [1.69, 7.17, 16.97], [0.0, 5.98, 16.97], [0.0, 9.56, 18.66], [1.69, 8.37, 18.66], [1.69, 7.17, 20.35], [0.0, 5.98, 20.35], [0.0, 4.78, 22.04], [1.69, 8.37, 22.04], [1.69, 7.17, 23.73], [0.0, 5.98, 23.73], [6.76, 4.78, 25.41], [1.69, 8.37, 25.41], [1.7, 7.12, 27.02], [6.76, 5.99, 27.09], [-0.01, 4.72, 28.67], [1.85, 8.28, 28.72], [5.07, 2.12, 7.2], [3.38, 1.12, 6.68], [3.38, 4.78, 8.5], [5.07, 3.61, 8.52], [5.07, 2.38, 10.22], [3.38, 1.19, 10.2], [3.38, 0.0, 11.9], [5.07, 3.59, 11.9], [5.07, 2.39, 13.59], [3.38, 1.2, 13.59], [3.38, 0.0, 15.28], [5.07, 3.59, 15.28], [5.07, 2.39, 16.97], [3.38, 1.2, 16.97], [3.38, 4.78, 18.66], [5.07, 3.59, 18.66], [5.07, 2.39, 20.35], [3.38, 1.2, 20.35], [3.38, 0.0, 22.04], [5.07, 3.59, 22.04], [5.07, 2.39, 23.73], [3.38, 1.2, 23.73], [3.38, 9.55, 25.41], [5.09, 3.58, 25.42], [5.06, 2.37, 27.1], [3.4, 1.2, 27.08], [3.43, 0.08, 28.79], [5.02, 3.64, 28.73], [5.07, 6.9, 7.2], [3.38, 5.9, 6.68], [3.38, 9.56, 8.5], [5.07, 8.39, 8.52], [5.07, 7.16, 10.22], [3.38, 5.97, 10.2], [3.38, 4.78, 11.9], [5.07, 8.37, 11.9], [5.07, 7.17, 13.59], [3.38, 5.98, 13.59], [3.38, 4.78, 15.28], [5.07, 8.37, 15.28], [5.07, 7.17, 16.97], [3.38, 5.98, 16.97], [3.38, 9.56, 18.66], [5.07, 8.37, 18.66], [5.07, 7.17, 20.35], [3.38, 5.98, 20.35], [3.38, 4.78, 22.04], [5.07, 8.37, 22.04], [5.07, 7.17, 23.73], [3.38, 5.98, 23.73], [3.39, 4.76, 25.41], [5.07, 8.36, 25.42], [5.06, 7.15, 27.11], [3.36, 5.95, 27.1], [3.27, 4.83, 28.86], [5.14, 8.44, 28.75], [4.28, 9.05, 41.33], [6.52, 1.08, 41.34], [6.52, 8.25, 41.41], [0.86, 9.06, 39.27], [5.39, 7.48, 39.27], [3.13, 8.27, 39.37], [4.22, 9.08, 37.23], [6.5, 1.14, 37.22], [6.49, 8.3, 37.24], [0.82, 9.12, 35.13], [5.36, 7.52, 35.22], [3.07, 8.3, 35.18], [4.23, 9.12, 33.22], [6.45, 1.23, 33.05], [6.49, 8.37, 33.05], [0.7, 9.38, 30.89], [5.32, 7.59, 31.03], [3.11, 8.6, 31.21], [6.53, 5.87, 41.33], [2.01, 7.46, 41.34], [2.02, 5.07, 41.41], [3.12, 5.87, 39.27], [0.88, 4.29, 39.27], [5.38, 5.08, 39.37], [6.47, 5.9, 37.23], [1.99, 7.51, 37.22], [1.98, 5.11, 37.24], [3.06, 5.92, 35.15], [0.88, 4.34, 35.11], [5.35, 5.11, 35.19], [6.43, 5.98, 33.2], [1.96, 7.56, 33.05], [1.95, 5.18, 32.6], [2.81, 6.27, 30.48], [0.31, 5.19, 30.7], [4.79, 5.27, 31.24], [2.02, 2.68, 41.33], [4.27, 4.27, 41.34], [4.27, 1.88, 41.41], [5.37, 2.68, 39.27], [3.14, 1.1, 39.27], [0.87, 1.9, 39.37], [1.97, 2.71, 37.23], [4.25, 4.32, 37.22], [4.23, 1.92, 37.24], [5.35, 2.69, 35.18], [3.1, 1.18, 35.14], [0.86, 1.97, 35.09], [1.89, 2.79, 32.91], [4.14, 4.31, 33.24], [4.12, 1.91, 32.94], [5.34, 2.88, 31.03], [3.1, 1.28, 30.61], [0.87, 2.24, 30.78]], "largest_force_eV_per_A": 0.074}, "notes_on_the_results": {"warnings": ["Alone, the slab of BAs has states deep in its gap, as a face that isn't fully reconstructed does. Its bare levels, the dipole and the work may therefore be far from a real surface's, and so may the line-up where the crystals hardly bond."]}, "run_times": ["structure search with the learned potential PET-MAD and D3 (166 atoms): 382 s on 16 vCPUs (AMD EPYC).", "r²SCAN+rVV10 potentials and edges of a bulk crystal in our DFT code (2 atoms): 4 s on 16 vCPUs (AMD EPYC).", "HSE06 band edges of a bulk crystal in our DFT code (2 atoms): 8 s on 16 vCPUs (Intel Xeon).", "r²SCAN+rVV10 relaxation of a slab in our DFT code, 3 runs (54 to 166 atoms): 81 to 981 s each on 16 vCPUs (AMD EPYC).", "r²SCAN+rVV10 single point of a slab in our DFT code, 3 runs (54 to 166 atoms): 70 to 747 s each on 16 vCPUs (AMD EPYC)."]}